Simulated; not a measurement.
{"material": "Pm-3m LuPd(110) on F-43m ZnSe(110)", "family": "metals on semiconductors and insulators", "design": {"substrate": "ZnSe", "film": "LuPd", "fit": 1}, "method": "One abrupt interface between two stoichiometric slabs in vacuum, at 0 K, with the film strained to the substrate. Indices are on the axes of each space group's standard setting. Each crystal was relaxed beforehand in r²SCAN+rVV10 in VASP. The learned potential PET-MAD ranked its faces and endings, and with D3 chose the arrangement, and but for magnetic metals and some other magnets set the film's thinning and inner displacements and each slab's far face, which DFT holds as they are. r²SCAN+rVV10 in our DFT code (PAW, 480 eV, dipole correction) relaxed up to 6 Å on each side of the interface, and the same atoms of each slab alone, for up to three pairs of endings. The values are those of the pair with the highest work of separation less the cost of its two cuts, which is the potential's less what the bare slabs gain in DFT. Band edges are those of the unstrained bulk crystals in HSE06, plus any spin–orbit shift from r²SCAN in VASP, lined up by the atoms' potentials in each slab's middle, and followed to the interface along any field there.", "check_against_measurements": {"summary": "The barriers were compared with published measurements on 249 pairs, whatever face was measured and with a pair's two barriers related by its measured gap, and were 0.45 eV off for electrons and 0.53 for holes (root mean square), with the largest misses on wide gaps. Their differences between two substrates under one metal beat predicting none, though for electrons only narrowly without the gaps of over 5 eV, but those between two metals on one substrate didn't: they were 0.44 eV off against 0.38, though 70% of those measured at 0.2 eV or more had the right sign. The works were compared with those of 62 pairs, mostly from liquid drops on ceramics or glass and then raised by 28% (the median by which the solid metals' calculated surface energies exceed their liquids' measured surface tensions), and were 0.76 J/m² too high on average, most of all on nitrides, SiC and diamond, and their differences were worse than predicting none (1.04 against 0.54 J/m²). The dipole is unchecked. Where two metals' barriers were calculated to differ by 0.65 eV or more, the measured difference was typically a third of that, so a ranking of metals is the calculation's, and may not hold in real contacts. The 25 electron barriers that were calculated at 0.6 eV or less, with 1.5 eV or more for holes, were 0.5 eV too low on average. About a fifth of the library was added after this comparison: most of its magnets, ordered alloys and semimetals, every crystal of over 24 atoms, and those with Pr, Nd or a noble gas. Eleven electron barriers with those metals, seven of them Cr's, were then 0.77 eV off, or 0.43 without Cr on BN, which was 2.2 eV too low. Three more were stopped unfinished.", "properties": {"electron barrier": {"bar": "missed, with an error in a change of substrate of 0.63 eV, against a bar of 0.40 and 1.31 for predicting no change", "least_change_taken_as_resolved": "0.65 eV"}, "hole barrier": {"bar": "missed, with an error in a change of substrate of 0.80 eV, against a bar of 0.40 and 1.71 for predicting no change", "least_change_taken_as_resolved": "0.8 eV"}}, "failed": {"a barrier's change between two metals on one substrate": "an error of 0.44 eV, against a bar of 0.40 and 0.38 for predicting no change", "work of separation": "an error in a change of 1.04 J/m², against a bar of 0.45 and 0.54 for predicting no change"}}, "known_limit": "Against measurements of liquid metals on crystals with a gap, this method's works of separation did worse than predicting no change. They are those of ideal, clean faces, and can be many times the measured ones, above all on diamond, SiC and nitrides. Where our DFT code holds a lanthanide's 4f shell in the core, it uses pslibrary's PAW files with an added f projector. That projector was set by agreement with VASP, so a repeat in VASP isn't wholly independent. Our DFT code often warns that a k-mesh, which is shifted off Γ, lacks the crystal's symmetry. For 107 bulk crystals with that warning, the HSE06 gaps were within 0.1 eV of VASP's. Its effect on the slabs is untested.", "warnings": ["The 4f electrons of Lu are held in the core, as for a trivalent atom, by pslibrary's PAW files with an added f projector that was set by agreement with VASP.", "Nothing tests how far the two crystals would react in time, or whether this interface could be grown. Other faces, endings or oxygen contents can give very different values."], "caution": "Some of these results are doubtful; see the notes after them.", "substrate": {"formula": "ZnSe", "space_group": "F-43m", "lattice_lengths_A": [5.645, 5.645, 5.645], "face": "(110)", "cells_in_the_ending": 1, "outer_planes_before_relaxing": "ZnSe, ZnSe at 2.0 Å", "on_the_relaxed_bare_face": "each element's outermost atom lies at a depth of 0.0 Å for Se and 0.6 Å for Zn", "hse06_gap_eV": 2.34, "r2scan_rvv10_gap_without_spin_orbit_coupling_eV": 1.87, "spin_orbit_coupling_included": true, "bare_ionisation_energy_eV": 6.18, "bare_electron_affinity_eV": 3.83}, "film": {"formula": "LuPd", "space_group": "Pm-3m", "lattice_lengths_A": [3.395, 3.395, 3.395], "face": "(110)", "cells_in_the_ending": 1, "outer_planes_before_relaxing": "LuPd, LuPd at 2.4 Å", "on_the_relaxed_bare_face": "each element's outermost atom lies at a depth of 0.0 Å for Lu and 0.3 Å for Pd", "note": "The lattice lengths are the unstrained crystal's, and the bare levels the strained film's.", "bare_work_function_eV": 3.47}, "fit": "4 cells of LuPd(110) on 3 of ZnSe(110), with [001] along [1-1-2], in 67.6 Å² and 100 atoms; the film is strained by +1.8% and +1.8% in the plane and −1.8% along its normal", "values": {"electron_barrier_eV": 0.59, "hole_barrier_eV": 1.75, "work_of_separation_J_per_m2": 1.46, "shortest_distance_across_A": 2.48, "interface_dipole_eV": -0.96}, "standard_errors": {}, "definitions": {"electron_barrier_eV": "The substrate's conduction edge less the Fermi level.", "hole_barrier_eV": "The Fermi level less the substrate's valence edge.", "work_of_separation_J_per_m2": "The energy to part the interface into two relaxed slabs, with the film still strained.", "shortest_distance_across_A": "The shortest distance between an atom of the substrate and one of the film.", "interface_dipole_eV": "How far joining raises the film's levels against the substrate's, from where a common vacuum level puts them."}, "search": ["the learned potential PET-MAD, with D3's dispersion, relaxed 32 placings, and has a work of separation of 1.64 J/m² for this one", "ZnSe ends, before relaxing and in one cell of its face, in ZnSe, ZnSe at 2.0 Å", "LuPd ends, before relaxing and in one cell of its face, in LuPd, LuPd at 2.4 Å"], "other_endings": [], "bonding": "shortest distance across 2.48 Å (Pd–Zn, the film's atom first); contacts within 1.17 times their covalent radii and 0.7 Å of both atoms' shortest: Pd–Zn 5.9 per nm² at 2.48–2.67 Å, Lu–Se 8.9 per nm² at 2.72–3.07 Å, Pd–Se 4.4 per nm² at 2.79–2.93 Å, Lu–Zn 7.4 per nm² at 2.96–3.11 Å", "structure": {"cell_A": [[3.991, 5.645, 0.0], [-7.983, 5.645, 0.0], [0.0, 0.0, 43.2]], "symbols": "Zn Se Zn Se Zn Se Zn Se Zn Se Zn Se Zn Se Zn Se Zn Se Zn Se Zn Se Zn Se Zn Se Zn Se Zn Se Zn Se Zn Se Zn Se Zn Se Zn Se Zn Se Zn Se Zn Se Zn Se Zn Se Zn Se Zn Se Zn Se Zn Se Zn Se Lu Pd Lu Pd Lu Pd Lu Pd Lu Pd Lu Pd Lu Pd Lu Pd Lu Pd Lu Pd Lu Pd Lu Pd Lu Pd Lu Pd Lu Pd Lu Pd Lu Pd Lu Pd Lu Pd Lu Pd", "substrate_atoms": 60, "positions_from_the_learned_potential_A": [[-2.0, 8.88, 7.34], [-3.99, 4.36, 6.71], [-3.99, 5.63, 8.78], [-2.0, 7.05, 8.88], [-1.99, 8.48, 10.88], [-3.99, 9.9, 10.83], [-3.99, 5.64, 12.85], [-2.0, 7.06, 12.85], [-2.0, 8.47, 14.84], [-3.99, 9.88, 14.84], [-3.99, 5.64, 16.84], [-2.0, 7.06, 16.84], [-2.0, 8.47, 18.83], [-3.99, 9.88, 18.83], [-3.99, 5.66, 20.8], [-1.97, 7.01, 20.78], [-1.93, 8.51, 22.64], [-4.02, 9.77, 22.68], [-4.17, 5.57, 24.95], [-1.85, 7.29, 24.79], [1.99, 3.24, 7.34], [-3.99, 10.0, 6.71], [-3.99, 11.28, 8.78], [-5.99, 7.05, 8.88], [2.0, 2.83, 10.88], [0.0, 4.25, 10.83], [0.0, 0.0, 12.85], [-5.99, 7.06, 12.85], [2.0, 2.82, 14.84], [0.0, 4.23, 14.84], [0.0, 0.0, 16.84], [-5.99, 7.06, 16.84], [2.0, 2.82, 18.83], [0.0, 4.23, 18.83], [-0.03, 0.05, 20.77], [-6.0, 7.03, 20.81], [1.92, 2.79, 22.75], [0.0, 4.27, 22.84], [-3.67, 9.58, 25.04], [-6.19, 7.13, 24.84], [-2.0, 3.24, 7.34], [-0.0, 4.36, 6.71], [0.0, 5.63, 8.78], [2.0, 7.05, 8.88], [-1.99, 2.83, 10.88], [-3.99, 4.25, 10.83], [0.0, 5.64, 12.85], [-2.0, 1.41, 12.85], [-2.0, 2.82, 14.84], [-3.99, 4.23, 14.84], [0.0, 5.64, 16.84], [2.0, 7.06, 16.84], [-2.0, 2.82, 18.83], [-3.99, 4.23, 18.83], [0.04, 5.65, 20.81], [-2.0, 1.46, 20.91], [-1.99, 2.86, 22.92], [-3.98, 4.31, 22.84], [-0.08, 5.08, 25.13], [-2.04, 1.86, 25.21], [1.92, 3.26, 36.49], [-3.08, 8.91, 36.26], [-4.07, 7.49, 34.09], [2.91, 4.67, 34.21], [1.91, 3.26, 31.77], [-3.08, 8.9, 31.77], [-4.1, 7.5, 29.49], [2.9, 4.74, 29.36], [2.03, 3.27, 26.98], [-3.01, 8.98, 27.34], [-2.08, 6.08, 36.49], [0.91, 6.08, 36.26], [-0.08, 4.67, 34.09], [-1.08, 7.49, 34.21], [-2.08, 6.08, 31.77], [0.92, 6.08, 31.77], [-0.07, 4.65, 29.5], [-1.04, 7.58, 29.24], [-2.19, 6.03, 27.16], [0.89, 5.89, 27.3], [-0.08, 0.44, 36.49], [-5.07, 6.08, 36.26], [-6.07, 4.67, 34.09], [0.92, 1.85, 34.21], [-0.08, 0.43, 31.77], [-5.07, 6.08, 31.77], [-6.08, 4.68, 29.48], [0.93, 1.82, 29.19], [-0.13, 0.56, 26.81], [-5.12, 5.97, 27.29], [-4.07, 3.26, 36.49], [-1.08, 3.26, 36.26], [-2.08, 1.85, 34.09], [-3.08, 4.67, 34.21], [-4.07, 3.26, 31.77], [-1.08, 3.26, 31.77], [-2.06, 1.88, 29.4], [-3.13, 4.56, 29.37], [-4.08, 3.12, 26.71], [-0.95, 3.48, 27.14]], "relaxed_positions_A": [[-2.0, 8.88, 7.34], [-3.99, 4.36, 6.71], [-3.99, 5.63, 8.78], [-2.0, 7.05, 8.88], [-1.99, 8.48, 10.88], [-3.99, 9.9, 10.83], [-3.99, 5.64, 12.85], [-2.0, 7.06, 12.85], [-2.0, 8.47, 14.84], [-3.99, 9.88, 14.84], [-3.99, 5.64, 16.84], [-2.0, 7.06, 16.84], [-2.0, 8.47, 18.83], [-3.99, 9.88, 18.83], [-3.99, 5.65, 20.82], [-1.97, 7.01, 20.77], [-1.93, 8.51, 22.64], [-4.02, 9.77, 22.67], [-4.13, 5.61, 24.97], [-1.9, 7.25, 24.79], [1.99, 3.24, 7.34], [-3.99, 10.0, 6.71], [-3.99, 11.28, 8.78], [-5.99, 7.05, 8.88], [2.0, 2.83, 10.88], [0.0, 4.25, 10.83], [0.0, 0.0, 12.85], [-5.99, 7.06, 12.85], [2.0, 2.82, 14.84], [0.0, 4.23, 14.84], [0.0, 0.0, 16.84], [-5.99, 7.06, 16.84], [2.0, 2.82, 18.83], [0.0, 4.23, 18.83], [-0.04, 0.06, 20.79], [-6.0, 7.03, 20.8], [1.91, 2.78, 22.78], [0.01, 4.29, 22.86], [-3.67, 9.57, 25.04], [-6.18, 7.12, 24.86], [-2.0, 3.24, 7.34], [-0.0, 4.36, 6.71], [0.0, 5.63, 8.78], [2.0, 7.05, 8.88], [-1.99, 2.83, 10.88], [-3.99, 4.25, 10.83], [0.0, 5.64, 12.85], [-2.0, 1.41, 12.85], [-2.0, 2.82, 14.84], [-3.99, 4.23, 14.84], [0.0, 5.64, 16.84], [2.0, 7.06, 16.84], [-2.0, 2.82, 18.83], [-3.99, 4.23, 18.83], [0.04, 5.65, 20.83], [-2.0, 1.47, 20.89], [-1.98, 2.86, 22.95], [-3.98, 4.32, 22.84], [-0.09, 5.04, 25.2], [-2.06, 1.86, 25.2], [1.92, 3.25, 36.54], [-3.08, 8.89, 36.31], [-4.08, 7.47, 34.13], [2.91, 4.65, 34.25], [1.91, 3.24, 31.82], [-3.08, 8.88, 31.82], [-4.1, 7.48, 29.54], [2.89, 4.72, 29.38], [2.01, 3.26, 27.02], [-3.03, 8.95, 27.35], [-2.08, 6.07, 36.54], [0.91, 6.07, 36.31], [-0.08, 4.65, 34.13], [-1.08, 7.47, 34.25], [-2.08, 6.06, 31.82], [0.91, 6.06, 31.82], [-0.07, 4.64, 29.51], [-1.03, 7.58, 29.28], [-2.18, 6.03, 27.2], [0.92, 5.86, 27.37], [-0.08, 0.42, 36.54], [-5.07, 6.07, 36.31], [-6.07, 4.65, 34.13], [0.92, 1.83, 34.25], [-0.08, 0.42, 31.82], [-5.07, 6.06, 31.82], [-6.08, 4.66, 29.48], [0.93, 1.82, 29.22], [-0.17, 0.6, 26.82], [-5.09, 5.96, 27.32], [-4.07, 3.25, 36.54], [-1.08, 3.25, 36.31], [-2.08, 1.83, 34.13], [-3.08, 4.65, 34.25], [-4.07, 3.24, 31.82], [-1.08, 3.24, 31.82], [-2.05, 1.86, 29.43], [-3.14, 4.53, 29.38], [-4.05, 3.08, 26.76], [-0.96, 3.48, 27.2]], "largest_force_eV_per_A": 0.03}, "notes_on_the_results": {"warnings": ["The joined cell has rearranged, moving an atom of Zn in ZnSe by 1.8 Å, and another search could end elsewhere.", "The crystals have begun to react or mix, and the values include that. These atoms have lost at least half of their shortest bonds to their own crystal, and are bonded to the other: 1 Se of ZnSe (from Zn to Lu)."]}, "run_times": ["structure search with the learned potential PET-MAD and D3 (100 atoms): 125 s on 16 vCPUs (AMD EPYC).", "r²SCAN+rVV10 potentials and edges of a bulk crystal in our DFT code (2 atoms): 5 s on 16 vCPUs (Intel Xeon).", "HSE06 band edges of a bulk crystal in our DFT code (2 atoms): 6 s on 16 vCPUs (AMD EPYC).", "r²SCAN+rVV10 relaxation of a slab in our DFT code, 2 runs (40 to 100 atoms): 87 to 620 s each on 16 vCPUs (AMD EPYC).", "r²SCAN+rVV10 single point of a slab in our DFT code, 2 runs (40 to 100 atoms): 127 to 6,109 s each on 16 vCPUs (AMD EPYC, Intel Xeon).", "r²SCAN+rVV10 relaxation of a slab in our DFT code (60 atoms): 19 s on 16 vCPUs (AMD EPYC).", "r²SCAN+rVV10 single point of a slab in our DFT code (60 atoms): 55 s on 16 vCPUs (AMD EPYC)."]}